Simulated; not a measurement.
{"series": "Adsorption of H2S on NHx-ended silicon nitride, beyond DFT", "what_changes": "its form and face", "about": "These values are gathered from the members' own records, and the series may have further members that aren't given here. A pair of members is compared in the methods that have both. The methods disagree on it if two put it in opposite orders, each by more than any stated margin, and it's otherwise too close to tell if one is within that margin. Signs are counted likewise. A percentage is null where the mean size is within the margin. Agreement between methods doesn't show that they're right.", "quantities": [{"quantity": "adsorption energy, in eV", "methods_and_checks": ["Plane-wave PAW DFT, with one adsorbate in a periodic slab's cell. A learned potential proposed the poses, r²SCAN+rVV10 relaxed the best, and the other functionals took its lowest structure, which they relaxed again on metals and left as it was elsewhere, so another form may be lower in them. Each value is for the lowest structure found in which the adsorbate stays whole, counted from the clean slab and the free adsorbate, and is negative for binding. A member that reacted in every start, or in effect in its lowest structure, is missing. Reactions weren't searched for and no barrier was calculated, so a member with no remark on a lower product may be only metastable too. Members can also differ in their cell, as each one's coverage shows, and unlike surfaces in their slab's thickness and in how fully they're ended. The methods beyond DFT are single points on r²SCAN+rVV10's structures. The RPA takes the whole slab and PBEsol's orbitals, and rSE adds renormalised single excitations. A CCSD(T)-corrected value is RPA+rSE's on the slab, or failing that r²SCAN+rVV10's, plus CCSD(T)'s difference from it on a capped cluster."], "members": [{"member": "β-Si₃N₄(0001) with 6.0 NH₂ and 6.0 NH per nm²", "note": "0.7 per nm²; hydrogen-bonded; in r²SCAN+rVV10 its class is unchecked against measurements; in CCSD(T) its class is unchecked against measurements", "CCSD(T)-corrected": -0.25, "RPA+rSE": -0.26, "RPA": -0.18, "r²SCAN+rVV10": -0.32, "rev-vdW-DF2": -0.28, "RPBE-D3": -0.33, "HSE06-D3": -0.36, "ωB97M-V": -0.28}, {"member": "β-Si₃N₄(10-10) with 4.5 NH₂ and 4.5 NH per nm²", "note": "0.8 per nm²; hydrogen-bonded; in r²SCAN+rVV10 its class is unchecked against measurements; in CCSD(T) its class is unchecked against measurements", "CCSD(T)-corrected": -0.37, "RPA+rSE": -0.37, "RPA": -0.27, "r²SCAN+rVV10": -0.44, "rev-vdW-DF2": -0.44, "RPBE-D3": -0.47, "HSE06-D3": -0.52, "ωB97M-V": -0.38}, {"member": "amorphous Si₃N₄ with 4.3 NH₂ and 4.3 NH per nm²", "note": "0.9 per nm²; hydrogen-bonded; counted from a metastable form of the clean slab; in r²SCAN+rVV10 its class is unchecked against measurements; in CCSD(T) its class is unchecked against measurements", "CCSD(T)-corrected": -0.41, "RPA+rSE": -0.43, "RPA": -0.32, "r²SCAN+rVV10": -0.53, "rev-vdW-DF2": -0.49, "RPBE-D3": -0.54, "HSE06-D3": -0.61, "ωB97M-V": -0.45}], "agreement": {"margin": 0.05, "all methods": {"on_each_member's_sign": {"agree": 3, "disagree": 0}, "on_each_pair's_order": {"agree": 2, "disagree": 0, "too_close_to_tell": 1}}, "RPA+rSE against CCSD(T)-corrected": {"on_each_member's_sign": {"agree": 3, "disagree": 0}, "on_each_pair's_order": {"agree": 2, "disagree": 0, "too_close_to_tell": 1}, "mean_difference": -0.01, "mean_absolute_difference_as_percent_of_the_mean_size": 2.9, "mean_absolute_difference_in_changes_between_members_as_percent_of_their_mean_size": 12.5}, "RPA against CCSD(T)-corrected": {"on_each_member's_sign": {"agree": 3, "disagree": 0}, "on_each_pair's_order": {"agree": 2, "disagree": 0, "too_close_to_tell": 1}, "mean_difference": 0.0867, "mean_absolute_difference_as_percent_of_the_mean_size": 25.2, "mean_absolute_difference_in_changes_between_members_as_percent_of_their_mean_size": 18.7}, "r²SCAN+rVV10 against CCSD(T)-corrected": {"on_each_member's_sign": {"agree": 3, "disagree": 0}, "on_each_pair's_order": {"agree": 2, "disagree": 0, "too_close_to_tell": 1}, "mean_difference": -0.0867, "mean_absolute_difference_as_percent_of_the_mean_size": 25.2, "mean_absolute_difference_in_changes_between_members_as_percent_of_their_mean_size": 31.3}, "rev-vdW-DF2 against CCSD(T)-corrected": {"on_each_member's_sign": {"agree": 3, "disagree": 0}, "on_each_pair's_order": {"agree": 2, "disagree": 0, "too_close_to_tell": 1}, "mean_difference": -0.06, "mean_absolute_difference_as_percent_of_the_mean_size": 17.5, "mean_absolute_difference_in_changes_between_members_as_percent_of_their_mean_size": 31.2}, "RPBE-D3 against CCSD(T)-corrected": {"on_each_member's_sign": {"agree": 3, "disagree": 0}, "on_each_pair's_order": {"agree": 2, "disagree": 0, "too_close_to_tell": 1}, "mean_difference": -0.103, "mean_absolute_difference_as_percent_of_the_mean_size": 30.1, "mean_absolute_difference_in_changes_between_members_as_percent_of_their_mean_size": 31.3}, "HSE06-D3 against CCSD(T)-corrected": {"on_each_member's_sign": {"agree": 3, "disagree": 0}, "on_each_pair's_order": {"agree": 2, "disagree": 0, "too_close_to_tell": 1}, "mean_difference": -0.153, "mean_absolute_difference_as_percent_of_the_mean_size": 44.7, "mean_absolute_difference_in_changes_between_members_as_percent_of_their_mean_size": 56.3}, "ωB97M-V against CCSD(T)-corrected": {"on_each_member's_sign": {"agree": 3, "disagree": 0}, "on_each_pair's_order": {"agree": 2, "disagree": 0, "too_close_to_tell": 1}, "mean_difference": -0.0267, "mean_absolute_difference_as_percent_of_the_mean_size": 7.8, "mean_absolute_difference_in_changes_between_members_as_percent_of_their_mean_size": 18.8}}}]}